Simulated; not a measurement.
{"series": "Si at the Σ3 (111)[1-10] symmetric tilt boundary of fcc metals", "what_changes": "the host", "about": "These values are gathered from the members' own records, and the series may have further members that aren't given here. A pair of members is compared in the methods that have both. The methods disagree on it if two put it in opposite orders, each by more than any stated margin, and it's otherwise too close to tell if one is within that margin. Signs are counted likewise. A percentage is null where the mean size is within the margin. Agreement between methods doesn't show that they're right.", "quantities": [{"quantity": "segregation energy, in eV: the guest's lowest form at the boundary less its lowest in the bulk, so negative where it's bound", "methods_and_checks": ["r²SCAN relaxations, from a learned potential's search, with the other methods as single points on those structures, scaled to their own lattices. They're at 0 K, with one guest in a small periodic cell. In our tests on 14 cases in metals, twice the area moved the lowest segregation energy by 0.04 eV on average (6% of the mean size, and at most 0.20 eV), and the change in the work of separation by 0.05 eV on average (5% of the mean size, and at most 0.39 eV). Harder searches on other potentials found a form over 0.05 eV lower, in the bulk or at the boundary, in none of 40 random cases, and on the faces in 1 of 40. This sort missed its lab check, of segregation energies in metals. Differences between guests' enthalpies in one metal were off by 0.43 eV, or 139% of their measured size. The median of three of our higher-energy boundaries stood for a polycrystal. Ours is the lowest site's energy at 0 K, while a measurement is made hot, and averages over many sites."], "members": [{"member": "Al", "r²SCAN": -0.04, "PBEsol": -0.02, "RPBE": -0.02}, {"member": "Cu", "r²SCAN": -0.02, "PBEsol": -0.02, "RPBE": -0.01}, {"member": "Rh", "r²SCAN": -0.07, "PBEsol": -0.07, "RPBE": -0.06}, {"member": "Ir", "r²SCAN": -0.13, "PBEsol": -0.12, "RPBE": -0.12}], "agreement": {"margin": 0.05, "all methods": {"on_each_member's_sign": {"agree": 2, "disagree": 0, "too_close_to_tell": 2}, "on_each_pair's_order": {"agree": 2, "disagree": 0, "too_close_to_tell": 4}}, "PBEsol against r²SCAN": {"on_each_member's_sign": {"agree": 2, "disagree": 0, "too_close_to_tell": 2}, "on_each_pair's_order": {"agree": 2, "disagree": 0, "too_close_to_tell": 4}, "mean_difference": 0.0075, "mean_absolute_difference_as_percent_of_the_mean_size": 11.5, "mean_absolute_difference_in_changes_between_members_as_percent_of_their_mean_size": 19.4}, "RPBE against r²SCAN": {"on_each_member's_sign": {"agree": 2, "disagree": 0, "too_close_to_tell": 2}, "on_each_pair's_order": {"agree": 3, "disagree": 0, "too_close_to_tell": 3}, "mean_difference": 0.0125, "mean_absolute_difference_as_percent_of_the_mean_size": 19.2, "mean_absolute_difference_in_changes_between_members_as_percent_of_their_mean_size": 8.3}}}, {"quantity": "change in the ideal work of separation, in eV for each guest, when the boundary is parted into two free faces, with the guest in its lowest form on or just under either face", "methods_and_checks": ["r²SCAN relaxations, from a learned potential's search, with the other methods as single points on those structures, scaled to their own lattices. They're at 0 K, with one guest in a small periodic cell. In our tests on 14 cases in metals, twice the area moved the lowest segregation energy by 0.04 eV on average (6% of the mean size, and at most 0.20 eV), and the change in the work of separation by 0.05 eV on average (5% of the mean size, and at most 0.39 eV). Harder searches on other potentials found a form over 0.05 eV lower, in the bulk or at the boundary, in none of 40 random cases, and on the faces in 1 of 40. This sort passed its lab check, of the sign of a guest's effect on cohesion in metals. Most of those measurements are loose, and the size of the change is unchecked."], "members": [{"member": "Al", "r²SCAN": -0.1, "PBEsol": -0.04, "RPBE": -0.07}, {"member": "Cu", "r²SCAN": -0.44, "PBEsol": -0.38, "RPBE": -0.29}, {"member": "Rh", "note": "In r²SCAN, on the faces, the cell without the guest is magnetic, which may be an artefact.", "r²SCAN": -0.48, "PBEsol": -0.51, "RPBE": -0.43}, {"member": "Ir", "r²SCAN": -0.8, "PBEsol": -0.7, "RPBE": -0.75}], "agreement": {"margin": 0.05, "all methods": {"on_each_member's_sign": {"agree": 3, "disagree": 0, "too_close_to_tell": 1}, "on_each_pair's_order": {"agree": 5, "disagree": 0, "too_close_to_tell": 1}}, "PBEsol against r²SCAN": {"on_each_member's_sign": {"agree": 3, "disagree": 0, "too_close_to_tell": 1}, "on_each_pair's_order": {"agree": 5, "disagree": 0, "too_close_to_tell": 1}, "mean_difference": 0.0475, "mean_absolute_difference_as_percent_of_the_mean_size": 13.7, "mean_absolute_difference_in_changes_between_members_as_percent_of_their_mean_size": 18.2}, "RPBE against r²SCAN": {"on_each_member's_sign": {"agree": 4, "disagree": 0}, "on_each_pair's_order": {"agree": 5, "disagree": 0, "too_close_to_tell": 1}, "mean_difference": 0.07, "mean_absolute_difference_as_percent_of_the_mean_size": 15.4, "mean_absolute_difference_in_changes_between_members_as_percent_of_their_mean_size": 16.8}}}]}